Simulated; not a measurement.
{"material": "F-43m ZnS(110) on F-43m GaN(110)", "family": "junctions of semiconductors and insulators", "design": {"substrate": "GaN F-43m", "film": "ZnS", "fit": 1}, "method": "One abrupt interface between two stoichiometric slabs in vacuum, at 0 K, with the film strained to the substrate. Each crystal was relaxed beforehand in r²SCAN+rVV10 in VASP. The learned potential PET-MAD ranked its faces and endings, and with D3 chose the arrangement, and but for a ferromagnet set the film's thinning and inner displacements and each slab's far face, which DFT holds as they are. r²SCAN+rVV10 in our DFT code (PAW, 480 eV, dipole correction) relaxed up to 6 Å on each side of the interface, and the same atoms of each slab alone, for up to three pairs of endings. The values are those of the pair with the highest work of separation less what its two cuts cost in the potential. Band edges are those of the unstrained bulk crystals in HSE06, plus any spin–orbit shift from r²SCAN in VASP, lined up by the atoms' potentials in each slab's middle, and followed to the interface along any field there.", "check_against_measurements": {"summary": "The valence offsets were compared with published measurements on 103 pairs, whatever face was measured, and the conduction offsets on 40, many of them derived from measured gaps. They were 0.91 and 0.93 eV off (root mean square). Half of the valence offsets were within 0.38 eV, but 19 missed by over 1 eV, and the worst by 3.9 eV. Sorted afterwards, those with a face that is said to be made neutral by a partly filled plane, or with a warning of a field, did no better than predicting no change, and those with a gap of over 6 eV were about 1.2 eV off. The work and the dipole are unchecked. About a fifth of the library was added after this comparison: most of its magnets, ordered alloys and semimetals, every crystal of over 24 atoms, and those with Pr, Nd or a noble gas.", "properties": {"valence offset": {"bar": "missed, with a mean error in a change of 0.92 eV, against a bar of 0.35 and 1.76 for predicting no change", "least_change_taken_as_resolved": "0.95 eV"}, "conduction offset": {"bar": "missed, with a mean error in a change of 0.70 eV, against a bar of 0.35 and 1.42 for predicting no change", "least_change_taken_as_resolved": "0.95 eV"}}}, "known_limit": "Our DFT code often warns that a k-mesh, which is shifted off Γ, lacks the crystal's symmetry. For 107 bulk crystals with that warning, the HSE06 gaps were within 0.1 eV of VASP's. Its effect on the slabs is untested.", "warnings": ["Nothing tests whether the two crystals would react, or whether this interface could be grown. Other faces, endings or oxygen contents can give very different values."], "substrate": {"formula": "GaN", "space_group": "F-43m", "lattice_lengths_A": [4.497, 4.497, 4.497], "face": "(110)", "cells_in_the_ending": 1, "outer_planes_before_relaxing": "GaN, GaN at 1.6 Å", "hse06_gap_eV": 3.0, "spin_orbit_coupling_included": true, "bare_ionisation_energy_eV": 6.66, "bare_electron_affinity_eV": 3.66}, "film": {"formula": "ZnS", "space_group": "F-43m", "lattice_lengths_A": [5.37, 5.37, 5.37], "face": "(110)", "cells_in_the_ending": 1, "outer_planes_before_relaxing": "ZnS, ZnS at 1.9 Å", "hse06_gap_eV": 3.4, "spin_orbit_coupling_included": true, "bare_ionisation_energy_eV": 6.77, "bare_electron_affinity_eV": 3.37}, "fit": "2 cells of ZnS(110) on 3 of GaN(110), with [001] along [1-1-2], in 42.9 Å² and 112 atoms; the film is strained by +2.5% and +2.5% in the plane and −1.6% along its normal", "values": {"valence_offset_eV": 0.34, "conduction_offset_eV": 0.74, "work_of_separation_J_per_m2": 0.93, "shortest_distance_across_A": 2.03, "interface_dipole_eV": 0.45, "alignment": "staggered (type II), with the lower conduction edge in GaN and the higher valence edge in ZnS"}, "standard_errors": {}, "definitions": {"valence_offset_eV": "The film's valence edge less the substrate's.", "conduction_offset_eV": "The film's conduction edge less the substrate's.", "work_of_separation_J_per_m2": "The energy to part the interface into two relaxed slabs, with the film still strained.", "shortest_distance_across_A": "The shortest distance between an atom of the substrate and one of the film.", "interface_dipole_eV": "How far joining raises the film's levels against the substrate's, from where a common vacuum level puts them."}, "search": ["the learned potential PET-MAD, with D3's dispersion, relaxed 32 placings, and has a work of separation of 0.91 J/m² for this one", "GaN ends, before relaxing and in one cell of its face, in GaN, GaN at 1.6 Å", "ZnS ends, before relaxing and in one cell of its face, in ZnS, ZnS at 1.9 Å"], "other_endings": [], "bonding": "shortest distance across 2.03 Å (Zn–N, the film's atom first); contacts within 1.17 times their covalent radii and 0.7 Å of both atoms' shortest: Zn–N 4.7 per nm² at 2.03 Å, S–Ga 4.7 per nm² at 2.33–2.43 Å", "structure": {"cell_A": [[3.18, 4.497, 0.0], [-6.359, 4.497, 0.0], [0.0, 0.0, 50.4]], "symbols": "Ga N Ga N Ga N Ga N Ga N Ga N Ga N Ga N Ga N Ga N Ga N Ga N Ga N Ga N Ga N Ga N Ga N Ga N Ga N Ga N Ga N Ga N Ga N Ga N Ga N Ga N Ga N Ga N Ga N Ga N Ga N Ga N Ga N Ga N Ga N Ga N Zn S Zn S Zn S Zn S Zn S Zn S Zn S Zn S Zn S Zn S Zn S Zn S Zn S Zn S Zn S Zn S Zn S Zn S Zn S Zn S", "substrate_atoms": 72, "positions_from_the_learned_potential_A": [[-1.59, 6.96, 7.35], [-3.18, 3.36, 7.12], [-3.18, 4.51, 8.68], [-1.59, 5.61, 8.72], [-1.59, 6.75, 10.33], [-3.18, 7.88, 10.3], [-3.18, 4.5, 11.9], [-1.59, 5.62, 11.9], [-1.59, 6.74, 13.49], [-3.18, 7.87, 13.49], [-0.0, 4.5, 15.08], [-1.59, 5.62, 15.08], [-1.59, 6.74, 16.66], [-3.18, 3.37, 16.66], [-3.18, 4.5, 18.25], [-1.59, 5.62, 18.25], [-1.58, 6.75, 19.83], [-3.19, 7.86, 19.83], [-3.16, 4.52, 21.43], [-1.58, 5.65, 21.41], [-1.54, 6.77, 23.03], [-3.22, 7.81, 22.98], [-3.08, 4.67, 24.55], [-1.5, 5.67, 24.54], [1.59, 2.47, 7.35], [-3.18, 7.86, 7.12], [0.0, 0.02, 8.68], [-4.77, 5.61, 8.72], [1.59, 2.26, 10.33], [0.0, 3.38, 10.3], [0.0, 0.0, 11.9], [-4.77, 5.62, 11.9], [1.59, 2.25, 13.49], [0.0, 3.37, 13.49], [-3.18, 4.5, 15.08], [-4.77, 5.62, 15.08], [1.59, 2.25, 16.66], [-3.18, 7.87, 16.66], [0.0, 0.0, 18.25], [-4.77, 5.62, 18.25], [1.58, 2.24, 19.83], [-0.0, 3.37, 19.85], [3.17, 4.49, 21.38], [-4.78, 5.6, 21.42], [1.56, 2.22, 23.01], [-0.0, 3.35, 23.02], [-0.08, 0.14, 24.3], [-4.81, 5.49, 24.52], [-1.59, 2.47, 7.35], [0.0, 3.36, 7.12], [0.0, 4.51, 8.68], [1.59, 5.61, 8.72], [-1.59, 2.26, 10.33], [-3.18, 3.38, 10.3], [-0.0, 4.5, 11.9], [-1.59, 1.12, 11.9], [-1.59, 2.25, 13.49], [-3.18, 3.37, 13.49], [3.18, 4.5, 15.08], [1.59, 5.62, 15.08], [-1.59, 2.25, 16.66], [-0.0, 3.37, 16.66], [-0.0, 4.5, 18.25], [-1.59, 1.12, 18.25], [-1.59, 2.25, 19.84], [-3.17, 3.38, 19.85], [-0.01, 4.5, 21.43], [1.59, 5.62, 21.45], [-1.61, 2.28, 23.03], [-3.16, 3.41, 23.04], [-0.03, 4.54, 24.56], [1.55, 5.63, 24.67], [-1.88, 6.46, 42.74], [-2.88, 8.42, 43.28], [-2.1, 2.77, 41.4], [-2.92, 4.99, 41.32], [-2.1, 6.15, 39.43], [0.27, 6.13, 39.48], [-5.28, 5.02, 37.59], [-2.92, 4.99, 37.59], [-2.1, 6.14, 35.73], [-2.92, 8.36, 35.73], [-2.1, 2.77, 33.86], [-2.92, 4.99, 33.86], [-2.1, 6.14, 31.99], [0.26, 6.11, 31.99], [-2.12, 2.84, 30.14], [-2.92, 5.04, 30.12], [-2.06, 6.13, 28.13], [0.27, 6.05, 28.35], [-1.88, 2.17, 26.39], [-3.06, 4.42, 26.87], [1.3, 4.21, 42.74], [0.3, 6.17, 43.28], [-5.28, 5.02, 41.4], [0.26, 2.74, 41.32], [1.08, 3.9, 39.43], [-2.91, 8.37, 39.48], [-2.1, 2.77, 37.59], [0.26, 2.74, 37.59], [1.08, 3.89, 35.73], [0.26, 6.11, 35.73], [-5.28, 5.02, 33.86], [0.26, 2.74, 33.86], [1.08, 3.89, 31.99], [-2.92, 8.36, 31.99], [-5.27, 4.94, 30.07], [0.25, 2.66, 30.19], [1.12, 3.93, 28.49], [-2.94, 8.4, 28.11], [-5.03, 5.58, 26.54], [0.22, 3.11, 26.53]], "relaxed_positions_A": [[-1.59, 6.96, 7.35], [-3.18, 3.36, 7.12], [-3.18, 4.51, 8.68], [-1.59, 5.61, 8.72], [-1.59, 6.75, 10.33], [-3.18, 7.88, 10.3], [-3.18, 4.5, 11.9], [-1.59, 5.62, 11.9], [-1.59, 6.74, 13.49], [-3.18, 7.87, 13.49], [0.0, 4.5, 15.08], [-1.59, 5.62, 15.08], [-1.59, 6.74, 16.66], [-3.18, 3.37, 16.66], [-3.18, 4.5, 18.25], [-1.59, 5.62, 18.25], [-1.58, 6.75, 19.83], [-3.19, 7.86, 19.83], [-3.16, 4.52, 21.43], [-1.58, 5.65, 21.41], [-1.54, 6.77, 23.04], [-3.22, 7.81, 22.98], [-3.08, 4.67, 24.56], [-1.51, 5.67, 24.54], [1.59, 2.47, 7.35], [-3.18, 7.86, 7.12], [0.0, 0.02, 8.68], [-4.77, 5.61, 8.72], [1.59, 2.26, 10.33], [0.0, 3.38, 10.3], [0.0, 0.0, 11.9], [-4.77, 5.62, 11.9], [1.59, 2.25, 13.49], [0.0, 3.37, 13.49], [-3.18, 4.5, 15.08], [-4.77, 5.62, 15.08], [1.59, 2.25, 16.66], [-3.18, 7.87, 16.66], [0.0, 0.0, 18.25], [-4.77, 5.62, 18.25], [1.58, 2.24, 19.84], [-0.0, 3.37, 19.85], [3.17, 4.49, 21.39], [-4.78, 5.6, 21.42], [1.55, 2.22, 23.02], [-0.0, 3.35, 23.02], [-0.08, 0.14, 24.32], [-4.81, 5.5, 24.52], [-1.59, 2.47, 7.35], [0.0, 3.36, 7.12], [0.0, 4.51, 8.68], [1.59, 5.61, 8.72], [-1.59, 2.26, 10.33], [-3.18, 3.38, 10.3], [0.0, 4.5, 11.9], [-1.59, 1.12, 11.9], [-1.59, 2.25, 13.49], [-3.18, 3.37, 13.49], [3.18, 4.5, 15.08], [1.59, 5.62, 15.08], [-1.59, 2.25, 16.66], [0.0, 3.37, 16.66], [0.0, 4.5, 18.25], [-1.59, 1.12, 18.25], [-1.59, 2.25, 19.85], [-3.18, 3.38, 19.84], [-0.01, 4.5, 21.44], [1.59, 5.62, 21.45], [-1.61, 2.28, 23.04], [-3.15, 3.41, 23.04], [-0.03, 4.54, 24.58], [1.55, 5.63, 24.67], [-1.87, 6.46, 42.75], [-2.87, 8.42, 43.29], [-2.09, 2.78, 41.41], [-2.91, 5.0, 41.33], [-2.09, 6.15, 39.45], [0.28, 6.13, 39.49], [-5.28, 5.02, 37.61], [-2.91, 4.99, 37.61], [-2.1, 6.14, 35.74], [-2.91, 8.36, 35.74], [-2.1, 2.77, 33.87], [-2.91, 4.99, 33.87], [-2.1, 6.14, 32.0], [0.27, 6.11, 32.0], [-2.11, 2.84, 30.15], [-2.91, 5.04, 30.13], [-2.06, 6.13, 28.15], [0.28, 6.05, 28.37], [-1.89, 2.16, 26.39], [-3.05, 4.41, 26.88], [1.31, 4.21, 42.75], [0.31, 6.18, 43.29], [-5.27, 5.03, 41.41], [0.27, 2.75, 41.33], [1.09, 3.9, 39.45], [-2.9, 8.38, 39.49], [-2.1, 2.77, 37.61], [0.27, 2.74, 37.61], [1.08, 3.89, 35.74], [0.27, 6.11, 35.74], [-5.28, 5.02, 33.87], [0.27, 2.74, 33.87], [1.08, 3.89, 32.0], [-2.91, 8.36, 32.0], [-5.27, 4.94, 30.09], [0.25, 2.66, 30.2], [1.12, 3.93, 28.51], [-2.94, 8.4, 28.11], [-5.02, 5.58, 26.55], [0.21, 3.11, 26.53]], "largest_force_eV_per_A": 0.041}, "run_times": ["structure search with the learned potential PET-MAD and D3 (112 atoms): 221 s on 16 vCPUs (AMD EPYC).", "r²SCAN+rVV10 potentials and edges of a bulk crystal in our DFT code, 2 runs (2 atoms): 4 to 6 s each on 16 vCPUs (AMD EPYC).", "HSE06 band edges of a bulk crystal in our DFT code, 2 runs (2 atoms): 4 to 9 s each on 16 vCPUs (AMD EPYC, Intel Xeon).", "r²SCAN+rVV10 relaxation of a slab in our DFT code, 3 runs (40 to 112 atoms): 30 to 291 s each on 16 vCPUs (AMD EPYC, Intel Xeon).", "r²SCAN+rVV10 single point of a slab in our DFT code, 3 runs (40 to 112 atoms): 18 to 147 s each on 16 vCPUs (AMD EPYC, Intel Xeon)."]}